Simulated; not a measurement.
{"formula": "Ti4Ru7Ge6", "space_group": "Im-3m", "property": "orbital make-up of the electronic states", "method": {"name": "r²SCAN, with Löwdin's projections of the states", "program": "our DFT code", "known_error": "In our tests on 61 crystals, our DFT code and VASP agreed within 0.05 eV on a centre and 1 point on a share nine times in ten, but another choice of orbitals often changes a share by 10 to 60% of itself, and typically moves a centre by 0.1 eV, or by 0.3 for an early metal's d and 0.7 for a metal's p."}, "notes": ["Our DFT code projects the states on free atoms' orbitals, made orthogonal by Löwdin's method, and our own script averages over energy, so counts and shares are approximate.", "A shell's centre is the mean energy of the middle 80% of its filled states, over all its element's atoms, and its marks are the means around their 10% and 90% points. Its count includes its share of the bonds, so a formally empty shell has one too.", "Energies are from the Fermi level, and states are counted down to −12 eV, or −17 for Ti 3d, Ge 4s and Ge 4p. A shell may have gaps between its marks, so its centre is a mean and needn't be a level. Weight in a distant band can pull a mark far out, and the centre too.", "Densities of states are of both spins, and are converged to about 5%, except beside narrow peaks and in dips. Those at the Fermi level are averaged over about 0.1 eV, so beside a steep edge they take in its tail.", "The rest of the states lies in shells that aren't named, such as most elements' outer s, or in no orbital, as between the atoms. Most metals' empty p shells aren't projected on, so their neighbours' counts and shares take in part of that weight."], "caution": "The crystal's structure or ground state is in some doubt; see the notes after the results.", "structure": {"cell": {"a": 7.958}, "sites": [["Ti", "8c", 0.25, 0.25, 0.25], ["Ru", "2a", 0, 0, 0], ["Ru", "12d", 0.25, 0, 0.5], ["Ge", "12e", 0.3056, 0, 0]], "relaxed_in": "r²SCAN", "starting_structure": "a guess, made by putting other elements into a known structure and scaling its cell"}, "values": {"filled_shells": {"Ti 3d": {"electrons_per_atom": 2.7, "centre_eV": -2.19, "lower_mark_eV": -5.2, "upper_mark_eV": -0.4}, "Ru 4d": {"electrons_per_atom": 7.4, "centre_eV": -2.69, "lower_mark_eV": -5.3, "upper_mark_eV": -0.7}, "Ge 4s": {"electrons_per_atom": 1.3, "centre_eV": -9.4, "lower_mark_eV": -10.9, "upper_mark_eV": -4.6}, "Ge 4p": {"electrons_per_atom": 2.9, "centre_eV": -3.7, "lower_mark_eV": -6.2, "upper_mark_eV": -0.9}}, "states_at_the_fermi_level_per_eV_per_atom": 0.1, "mean_states_per_eV_per_atom_in_ranges_from_the_fermi_level": {"−1.5 to 0 eV": 0.79, "−0.3 to 0 eV": 0.57, "0 to 0.3 eV": 0.39, "0 to 1.5 eV": 0.98}, "shares_at_the_fermi_level_percent": {"Ru 4d": 53, "Ti 3d": 27, "Ge 4p": 13, "the rest": 7}, "states_at_the_fermi_level_per_eV_per_atom_of_its_element": {"Ti 3d": 0.12, "Ru 4d": 0.13, "Ge 4s": 0.001, "Ge 4p": 0.038}}, "ground_state": {"method": "r²SCAN", "program": "our DFT code", "energy_above_hull_meV_per_atom": 162, "magnetic_order": "none"}, "notes_on_the_results": {"notes": ["Within 1.5 eV of the Fermi level the density of states, per eV and atom and averaged over about 0.1 eV, is highest (2.49) at +1.15 eV. It stays above half of that from +0.98 to +1.43 eV. Within 1.5 eV of the Fermi level it is lowest (0.093) at +0.05 eV.", "The remaining notes are on the crystal's structure and ground state.", "The ground state's bands, in r²SCAN, touch or overlap only slightly, and that functional can close a real gap."]}, "run_times": {"this_property": ["Our DFT code, r²SCAN single point with density of states (17 atoms, 7×7×7 k-mesh, 12×12×12 k-mesh for the density of states): 26 s on 16 vCPUs (Intel Xeon)."]}}